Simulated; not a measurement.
{"reaction": "Ta(C2H5)(CH3)3Cl + Zn(C2H5)2 → Ta(C2H5)2(CH3)3 + Zn(C2H5)Cl", "what": "Exchange of ligands in the gas: Cl on Ta changes places with C2H5 on the Zn of Zn(C2H5)2.", "about": "One reaction of two uncharged molecules in the gas. The first is a precursor for atomic layer or chemical vapour deposition, a fragment of one or the product of its earlier exchanges, and the other a co-reactant, etchant, by-product or radical that it may meet. Such reactions run where doses overlap, and are only analogues of those on a surface. The reaction was listed by rule, so the same pair may react faster in another way, and its molecules may never have been made. Each is taken as a monomer, though some, such as BH3 and many of Al's, dimerise. Formulas show which atoms are joined, and no multiple bonds.", "method": {"program": "PySCF 2.15.1, in Gaussian basis sets with density fitting. Elements beyond Kr have scalar-relativistic core potentials, and lighter ones no relativity.", "search": "The learned potential OrbMol-v2 searched each molecule's shapes, conformers and spins. It sought the path from random guesses with the bonds half made, and by drawing the free molecules together, and followed each saddle down on both sides. Isomers of one complex are taken to interconvert freely.", "structures": "The lowest few forms of each molecule and the lowest path's saddles were relaxed in ωB97X-D3(BJ), in def2-TZVP with def2-SVP on C and H. So were that path's intermediates, and the reactants' complex and the deepest one where the potential binds them by over 34 kJ/mol, in one whole spin. That functional also gave the harmonic vibrations (by finite differences), the dipoles, the Mayer bond orders and the Hirshfeld charges, whose free atoms are spherical, spin-restricted Hartree–Fock ones.", "energies": "Single points on those structures in def2-TZVPD, with no counterpoise correction. ωB97M-V is the main method, and each molecule has the spin that is lowest in it. Open shells are unrestricted, and so is a singlet saddle, pair's complex or molecule with a partly filled d shell, where ωB97X-D3(BJ) finds that lower. Those states were tested for stability only in that functional, from which the others start. The d⁰ molecules of Cr, Ru and Os were tested too, unless a doubt says otherwise, but are taken as open shells only where all four functionals prefer that by 8 kJ/mol or more, since exact exchange favours it. Other singlet molecules are restricted and untested. r²SCAN has no exact exchange, and usually puts barriers too low. Spin–orbit coupling is left out, but for the levels of free O, OH and halogen atoms, which are from separate first-order PBE0 runs in our DFT code.", "thermal_terms": "Ideal gases at 1 bar, of rigid rotors with unscaled harmonic vibrations, each in one conformer. The entropy of modes under about 100 cm⁻¹ is damped by Grimme's formula. All the methods share these terms.", "rates": "Transition-state theory from the free reactants over each saddle, with Eckart's tunnelling. That is in series with their meeting, as hard spheres 5 Å across, and with the products' parting, by detailed balance with such a meeting (or for a single product, with its falling apart at kT/h). They're forward rates, in the limit of high pressure, with any complex in a steady state. An error of 10 kJ/mol changes one eightfold at 300 °C. The shared entropies' error can be tenfold too, and isn't in the spread."}, "known_errors": ["Against measurements on small molecules, ωB97M-V missed three of our five marks. Its reaction enthalpies are off by 7 kJ/mol on average (8%) in 27 cases with no transition metal, which passed, and by 20 (24%) in 14 with one, which missed. Its 16 rates of abstraction are off threefold on average, which passed. Its 12 other rates are off twentyfold, and their changes between like cases by 106%, which missed. The worst are its only two of transition metals: Ti(NMe2)4 with NH3 is ten million times too slow, for no known reason, and Fe(CO)4 with H2, which changes spin, 20,000 times too fast. Its 20 activation energies are off by 7 kJ/mol (42%), which missed. In that order CCSD(T), which lacks that Ti case, is off by 6%, 16%, elevenfold, eightfold and 21%. Four more cases have no calculated rate. Nearly all the rates are of silanes and germanes, and none is of Mo, W, Ru, Rh or Ir, nor of an exchange between centres, a silylation, an addition to an oxo or a transfer of O.", "In 47 random cases with a rate, most of them small, a separate search from other random starts gave one over ten times higher in 1 (2%), by 300,000 times, and over ten times lower in 2.", "DFT refines only the potential's lowest saddle for a stage, unless that fails. "], "molecules": {"Ta(C2H5)(CH3)3Cl": {"spin": "singlet", "reacting_bonds": ["Ta–Cl 2.37 Å, order 1.06"], "charges_e": ["Ta +0.71"], "dipole_D": 1.81, "symmetry_number": 1}, "Zn(C2H5)2": {"spin": "singlet", "reacting_bonds": ["Zn–C 1.96 Å, order 0.97"], "charges_e": ["Zn +0.48"], "dipole_D": 0.13, "symmetry_number": 2}, "Ta(C2H5)2(CH3)3": {"spin": "singlet", "reacting_bonds": ["Ta–C 2.19 Å, order 0.99"], "charges_e": ["Ta +0.62"], "dipole_D": 2.24, "symmetry_number": 1}, "Zn(C2H5)Cl": {"spin": "singlet", "reacting_bonds": ["Zn–Cl 2.11 Å, order 1.02"], "charges_e": ["Zn +0.50"], "dipole_D": 2.61, "symmetry_number": 1}}, "reaction_enthalpy_at_298_K_kJ_mol": {"ωB97M-V": 23.3, "PW6B95-D3(BJ)": 18.4, "PBE0-D3(BJ)": 23.6, "r²SCAN-D4": 26.6, "range": "8.2 kJ/mol, 36% of their mean size", "signs": "agree"}, "of_which_zero_point_kJ_mol": 6.3, "reaction_entropy_at_298_K_J_mol_K": -49.7, "ωB97M-V_reaction_free_energy_at_1_bar_kJ_mol": {"100 °C": 40.5, "200 °C": 43.6, "300 °C": 46.3, "400 °C": 48.8}, "paths": [{"whole_spin": "singlet", "tries": 292, "path": "The lowest found. A lower one may exist.", "stages": [{"imaginary_mode_cm-1": "75i", "enthalpy_over_the_free_reactants_at_298_K_kJ_mol": {"ωB97M-V": 16.7, "PW6B95-D3(BJ)": 2.7, "PBE0-D3(BJ)": 22.5, "r²SCAN-D4": 24.5, "range": "21.8 kJ/mol, 131% of their mean size", "signs": "agree"}, "of_which_zero_point_kJ_mol": 12.3, "entropy_at_298_K_J_mol_K": -258.8, "parting": ["Ta–Cl 2.84 Å, order 0.27", "Zn–C 2.82 Å, order 0.09"], "forming": ["Ta–C 2.22 Å, order 1.00", "Zn–Cl 2.18 Å, order 0.87"], "charge_on_the_first_reactants_atoms_e": -0.19, "structure_Å": "Ta 0.00 0.00 0.00; C 1.31 -1.75 -0.04; H 0.88 -2.71 0.29; H 2.28 -1.59 0.45; C 1.39 -1.60 -1.55; H 0.80 -0.71 -1.93; H 2.40 -1.39 -1.92; H 0.96 -2.44 -2.11; C -0.25 1.51 -1.58; H 0.51 1.61 -2.36; H -1.20 1.19 -2.05; H -0.47 2.52 -1.19; C -1.77 0.87 0.96; H -1.52 1.91 1.26; H -2.15 0.35 1.85; H -2.59 0.95 0.23; C -1.48 -1.55 -0.42; H -1.79 -2.01 0.53; H -1.12 -2.36 -1.08; H -2.38 -1.11 -0.88; Cl 2.56 1.19 -0.28; Zn 1.26 2.64 0.70; C 0.40 4.29 1.27; H 1.20 5.04 1.42; H -0.04 4.12 2.26; C -0.65 4.84 0.30; H -0.24 5.04 -0.70; H -1.49 4.13 0.17; H -1.08 5.79 0.67; C 0.73 0.23 2.09; H 0.13 -0.67 2.34; H 1.78 -0.11 2.12; C 0.52 1.27 3.19; H -0.48 1.73 3.17; H 0.65 0.82 4.19; H 1.26 2.09 3.14"}], "lowest_complexes_found": [{"what": "the reactants' complex", "enthalpy_over_the_free_reactants_at_298_K_kJ_mol": {"ωB97M-V": -22.8, "PW6B95-D3(BJ)": -24.8, "PBE0-D3(BJ)": -19.3, "r²SCAN-D4": -19.6, "range": "5.5 kJ/mol, 25% of their mean size", "signs": "agree"}, "entropy_at_298_K_J_mol_K": -198.5, "parting": ["Ta–Cl 2.40 Å, order 0.96", "Zn–C 1.97 Å, order 0.95"], "forming": ["Ta–C 3.87 Å, order 0.03", "Zn–Cl 2.86 Å, order 0.12"], "charge_on_the_first_reactants_atoms_e": 0.1}]}], "rates": {"°C": [100, 200, 300, 400], "log10_rate_constant_cm3_per_molecule_and_s": {"ωB97M-V": [-22.2, -21.4, -20.9, -20.4], "PW6B95-D3(BJ)": [-20.2, -19.9, -19.6, -19.3], "PBE0-D3(BJ)": [-23.0, -22.0, -21.4, -20.9], "r²SCAN-D4": [-23.3, -22.3, -21.6, -21.0], "range": [3.1, 2.4, 2.0, 1.7]}, "ωB97M-V_log10_chance_per_collision": [-12.6, -11.8, -11.3, -10.9], "ωB97M-V_limited_at_300_°C_by": "a saddle", "ωB97M-V_tunnelling_factor_at_the_highest_saddle": [1.0, 1.0, 1.0, 1.0]}, "run_times": ["search over shapes, conformers and spins, with the learned potential OrbMol-v2, 3 runs (9 to 21 atoms): 19 to 100 s each on 4 vCPUs (AMD EPYC).", "ωB97X-D3(BJ) relaxations and vibrations, and single points in four functionals, in PySCF, 3 runs (15 to 27 atoms): 303 to 2,675 s each on 8 vCPUs (AMD EPYC, Intel Xeon).", "search over shapes, conformers and spins, with the learned potential OrbMol-v2 (27 atoms): 109 s on 16 vCPUs (Intel Xeon).", "ωB97X-D3(BJ) relaxations and vibrations, and single points in four functionals, in PySCF (9 atoms): 205 s on 4 vCPUs (AMD EPYC).", "search for a reaction's path, with the learned potential OrbMol-v2, 2 runs (36 atoms): 2,137 to 2,406 s each on 16 vCPUs (AMD EPYC).", "ωB97X-D3(BJ) saddle search and vibrations, and single points in four functionals, in PySCF (36 atoms): 10,317 s on 16 vCPUs (AMD EPYC).", "ωB97X-D3(BJ) relaxation of a complex, its vibrations, and single points in four functionals, in PySCF (36 atoms): 8,026 s on 16 vCPUs (AMD EPYC)."]}